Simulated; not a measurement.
{"material": "Pm-3m ZrRu(110) on P2₁2₁2₁ BaGeO₃(001)", "family": "metals on semiconductors and insulators", "design": {"substrate": "BaGeO3", "film": "ZrRu", "fit": 1}, "method": "One abrupt interface between two stoichiometric slabs in vacuum, at 0 K, with the film strained to the substrate. Indices are on the axes of each space group's standard setting. Each crystal was relaxed beforehand in r²SCAN+rVV10 in VASP. The learned potential PET-MAD ranked its faces and endings, and with D3 chose the arrangement, and but for magnetic metals and some other magnets set the film's thinning and inner displacements and each slab's far face, which DFT holds as they are. r²SCAN+rVV10 in our DFT code (PAW, 480 eV, dipole correction) relaxed up to 6 Å on each side of the interface, and the same atoms of each slab alone, for up to three pairs of endings. The values are those of the pair with the highest work of separation less the cost of its two cuts, which is the potential's less what the bare slabs gain in DFT. Band edges are those of the unstrained bulk crystals in HSE06, plus any spin–orbit shift from r²SCAN in VASP, lined up by the atoms' potentials in each slab's middle, and followed to the interface along any field there.", "check_against_measurements": {"summary": "The barriers were compared with published measurements on 249 pairs, whatever face was measured and with a pair's two barriers related by its measured gap, and were 0.45 eV off for electrons and 0.53 for holes (root mean square), with the largest misses on wide gaps. Their differences between two substrates under one metal beat predicting none, though for electrons only narrowly without the gaps of over 5 eV, but those between two metals on one substrate didn't: they were 0.44 eV off against 0.38, though 70% of those measured at 0.2 eV or more had the right sign. The works were compared with those of 62 pairs, mostly from liquid drops on ceramics or glass and then raised by 28% (the median by which the solid metals' calculated surface energies exceed their liquids' measured surface tensions), and were 0.76 J/m² too high on average, most of all on nitrides, SiC and diamond, and their differences were worse than predicting none (1.04 against 0.54 J/m²). The dipole is unchecked. Where two metals' barriers were calculated to differ by 0.65 eV or more, the measured difference was typically a third of that, so a ranking of metals is the calculation's, and may not hold in real contacts. The 25 electron barriers that were calculated at 0.6 eV or less, with 1.5 eV or more for holes, were 0.5 eV too low on average. About a fifth of the library was added after this comparison: most of its magnets, ordered alloys and semimetals, every crystal of over 24 atoms, and those with Pr, Nd or a noble gas. Eleven electron barriers with those metals, seven of them Cr's, were then 0.77 eV off, or 0.43 without Cr on BN, which was 2.2 eV too low. Three more were stopped unfinished.", "properties": {"electron barrier": {"bar": "missed, with an error in a change of substrate of 0.63 eV, against a bar of 0.40 and 1.31 for predicting no change", "least_change_taken_as_resolved": "0.65 eV"}, "hole barrier": {"bar": "missed, with an error in a change of substrate of 0.80 eV, against a bar of 0.40 and 1.71 for predicting no change", "least_change_taken_as_resolved": "0.8 eV"}}, "failed": {"a barrier's change between two metals on one substrate": "an error of 0.44 eV, against a bar of 0.40 and 0.38 for predicting no change", "work of separation": "an error in a change of 1.04 J/m², against a bar of 0.45 and 0.54 for predicting no change"}}, "known_limit": "Against measurements of liquid metals on crystals with a gap, this method's works of separation did worse than predicting no change. They are those of ideal, clean faces, and can be many times the measured ones, above all on diamond, SiC and nitrides.", "warnings": ["Nothing tests how far the two crystals would react in time, or whether this interface could be grown. Other faces, endings or oxygen contents can give very different values."], "caution": "Some of these results are doubtful; see the notes after them.", "substrate": {"formula": "BaGeO3", "space_group": "P2_12_12_1", "lattice_lengths_A": [4.594, 5.7, 12.793], "face": "(001)", "cells_in_the_ending": 1, "outer_planes_before_relaxing": "O, Ba at 0.5 Å, GeO at 1.2 Å, O at 1.6 Å", "on_the_relaxed_bare_face": "each element's outermost atom lies at a depth of 0.0 Å for O, 0.4 Å for Ba and 1.1 Å for Ge", "hse06_gap_eV": 5.51, "r2scan_rvv10_gap_without_spin_orbit_coupling_eV": 4.32, "spin_orbit_coupling_included": true, "bare_ionisation_energy_eV": 6.62, "bare_electron_affinity_eV": 1.11}, "film": {"formula": "ZrRu", "space_group": "Pm-3m", "lattice_lengths_A": [3.254, 3.254, 3.254], "face": "(110)", "cells_in_the_ending": 1, "outer_planes_before_relaxing": "ZrRu, ZrRu at 2.3 Å", "on_the_relaxed_bare_face": "each element's outermost atom lies at a depth of 0.0 Å for Zr and 0.2 Å for Ru", "note": "The lattice lengths are the unstrained crystal's, and the bare levels the strained film's.", "bare_work_function_eV": 4.28}, "fit": "7 cells of ZrRu(110) on 4 of BaGeO₃(001), with [1-10] along [100], in 104.7 Å² and 190 atoms; the film is strained by +0.1% and −0.2% in the plane and +0.1% along its normal", "values": {"electron_barrier_eV": 0.21, "hole_barrier_eV": 5.29, "work_of_separation_J_per_m2": 1.44, "shortest_distance_across_A": 2.17, "interface_dipole_eV": 2.95}, "standard_errors": {"electron_barrier_eV": 0.2, "hole_barrier_eV": 0.2, "interface_dipole_eV": 0.2}, "definitions": {"electron_barrier_eV": "The substrate's conduction edge less the Fermi level.", "hole_barrier_eV": "The Fermi level less the substrate's valence edge.", "work_of_separation_J_per_m2": "The energy to part the interface into two relaxed slabs, with the film still strained.", "shortest_distance_across_A": "The shortest distance between an atom of the substrate and one of the film.", "interface_dipole_eV": "How far joining raises the film's levels against the substrate's, from where a common vacuum level puts them.", "standard_errors": "Rough allowances for tied endings, a field in a slab, charge in r²SCAN's bands or a semimetal's gap on the k-mesh. They aren't statistical, and leave out the method's own error."}, "search": ["the learned potential PET-MAD, with D3's dispersion, relaxed 32 placings, and has a work of separation of 1.77 J/m² for this one", "BaGeO₃ ends, before relaxing and in one cell of its face, in O, Ba at 0.5 Å, GeO at 1.2 Å, O at 1.6 Å", "ZrRu ends, before relaxing and in one cell of its face, in ZrRu, ZrRu at 2.3 Å"], "other_endings": [], "bonding": "shortest distance across 2.17 Å (Zr–O, the film's atom first); contacts within 1.17 times their covalent radii and 0.7 Å of both atoms' shortest: Zr–O 6.7 per nm² at 2.17–2.46 Å, Ru–Ba 4.8 per nm² at 2.88–3.85 Å", "structure": {"cell_A": [[4.594, 0.0, 0.0], [0.0, 22.8, 0.0], [0.0, 0.0, 43.2]], "symbols": "O Ba O Ge O O Ge O Ba O O Ba O Ge O O Ge O Ba O O Ba O Ge O O Ge O Ba O O Ba O Ge O O Ge O Ba O O Ba O Ge O O Ge O Ba O O Ba O Ge O O Ge O Ba O O Ba O Ge O O Ge O Ba O O Ba O Ge O O Ge O Ba O O Ba O Ge O O Ge O Ba O O Ba O Ge O O Ge O Ba O O Ba O Ge O O Ge O Ba O O Ba O Ge O O Ge O Ba O Zr Ru Zr Ru Zr Ru Zr Ru Zr Ru Zr Ru Zr Ru Zr Ru Zr Ru Zr Ru Zr Ru Zr Ru Zr Ru Zr Ru Zr Ru Zr Ru Zr Ru Zr Ru Zr Ru Zr Ru Zr Ru Zr Ru Zr Ru Zr Ru Zr Ru Zr Ru Zr Ru Zr Ru Zr Ru Zr Ru Zr Ru Zr Ru Zr Ru Zr Ru Zr Ru", "substrate_atoms": 120, "positions_from_the_learned_potential_A": [[1.08, 5.24, 7.21], [3.3, 1.01, 7.62], [1.07, 2.3, 8.14], [0.78, 3.98, 8.33], [3.58, 4.01, 8.67], [1.28, 4.43, 10.03], [3.06, 4.56, 10.3], [3.35, 0.57, 10.38], [1.0, 1.8, 11.1], [3.4, 3.5, 11.6], [1.17, 0.64, 13.47], [3.55, 4.67, 13.95], [1.2, 3.45, 14.6], [1.49, 1.75, 14.75], [3.27, 1.65, 15.07], [0.98, 1.2, 16.4], [3.78, 1.1, 16.71], [3.49, 5.1, 16.86], [1.26, 3.88, 17.52], [3.47, 2.21, 17.99], [1.05, 4.92, 19.92], [3.34, 0.88, 20.16], [1.12, 2.02, 20.91], [0.76, 3.69, 21.07], [3.58, 3.59, 21.41], [1.28, 4.23, 22.72], [3.07, 4.41, 22.92], [3.4, 0.47, 24.28], [1.05, 1.79, 23.97], [3.45, 3.54, 24.36], [1.08, 10.94, 7.21], [3.3, 6.71, 7.62], [1.07, 8.0, 8.14], [0.78, 9.69, 8.33], [3.58, 9.71, 8.67], [1.28, 10.13, 10.03], [3.06, 10.26, 10.3], [3.35, 6.27, 10.38], [1.0, 7.5, 11.1], [3.4, 9.2, 11.6], [1.17, 6.34, 13.47], [3.55, 10.37, 13.95], [1.2, 9.15, 14.6], [1.49, 7.45, 14.75], [3.27, 7.35, 15.07], [0.98, 6.9, 16.4], [3.78, 6.8, 16.71], [3.49, 10.8, 16.86], [1.26, 9.58, 17.52], [3.47, 7.91, 17.99], [1.12, 10.75, 20.12], [3.3, 6.57, 20.16], [1.06, 7.89, 20.97], [0.82, 9.55, 21.33], [3.67, 9.81, 21.79], [1.37, 9.86, 23.04], [3.11, 9.71, 23.49], [3.37, 6.07, 22.75], [1.02, 6.94, 23.75], [3.36, 8.27, 24.41], [1.08, 16.64, 7.21], [3.3, 12.41, 7.62], [1.07, 13.7, 8.14], [0.78, 15.39, 8.33], [3.58, 15.41, 8.67], [1.28, 15.83, 10.03], [3.06, 15.96, 10.3], [3.35, 11.97, 10.38], [1.0, 13.2, 11.1], [3.4, 14.9, 11.6], [1.17, 12.04, 13.47], [3.55, 16.07, 13.95], [1.2, 14.85, 14.6], [1.49, 13.15, 14.75], [3.27, 13.05, 15.07], [0.98, 12.6, 16.4], [3.78, 12.5, 16.71], [3.49, 16.5, 16.86], [1.26, 15.28, 17.52], [3.47, 13.61, 17.99], [1.15, 16.43, 20.1], [3.33, 12.37, 20.26], [1.06, 13.66, 21.21], [0.84, 15.36, 21.43], [3.69, 15.69, 21.83], [1.39, 15.85, 23.08], [3.12, 15.69, 23.55], [3.44, 11.16, 24.39], [1.08, 12.64, 23.98], [3.41, 14.16, 24.32], [1.08, 22.34, 7.21], [3.3, 18.11, 7.62], [1.07, 19.4, 8.14], [0.78, 21.09, 8.33], [3.58, 21.11, 8.67], [1.28, 21.53, 10.03], [3.06, 21.66, 10.3], [3.35, 17.67, 10.38], [1.0, 18.9, 11.1], [3.4, 20.6, 11.6], [1.17, 17.74, 13.47], [3.55, 21.77, 13.95], [1.2, 20.55, 14.6], [1.49, 18.85, 14.75], [3.27, 18.75, 15.07], [0.98, 18.3, 16.4], [3.78, 18.2, 16.71], [3.49, 22.2, 16.86], [1.26, 20.98, 17.52], [3.47, 19.31, 17.99], [1.17, 21.98, 20.01], [3.31, 18.11, 20.29], [1.04, 19.37, 21.35], [0.84, 21.1, 21.45], [3.71, 21.49, 21.85], [1.39, 21.74, 23.05], [3.12, 21.71, 23.54], [3.45, 17.19, 24.36], [1.1, 18.68, 24.04], [3.44, 20.26, 24.42], [3.41, 20.5, 35.99], [1.11, 22.13, 35.74], [1.12, 20.5, 33.67], [3.41, 22.13, 33.65], [3.41, 20.5, 31.33], [1.12, 22.13, 31.33], [1.12, 20.5, 29.03], [3.41, 22.12, 29.03], [3.43, 20.41, 26.58], [1.12, 22.07, 26.96], [3.41, 0.96, 35.99], [1.11, 2.59, 35.74], [1.12, 0.96, 33.67], [3.41, 2.59, 33.65], [3.41, 0.96, 31.33], [1.12, 2.59, 31.33], [1.11, 0.96, 29.02], [3.41, 2.58, 29.0], [3.39, 0.81, 26.61], [1.11, 2.5, 26.94], [3.41, 4.22, 35.99], [1.11, 5.84, 35.74], [1.12, 4.22, 33.67], [3.41, 5.84, 33.65], [3.41, 4.22, 31.33], [1.12, 5.84, 31.33], [1.12, 4.23, 28.94], [3.41, 5.85, 29.0], [3.41, 4.16, 26.42], [1.11, 5.87, 26.85], [3.41, 7.47, 35.99], [1.11, 9.1, 35.74], [1.12, 7.47, 33.67], [3.41, 9.1, 33.65], [3.41, 7.47, 31.33], [1.12, 9.1, 31.33], [1.11, 7.46, 28.97], [3.41, 9.1, 29.01], [3.38, 7.57, 26.57], [1.11, 9.18, 26.96], [3.41, 10.73, 35.99], [1.11, 12.36, 35.74], [1.12, 10.73, 33.67], [3.41, 12.36, 33.65], [3.41, 10.73, 31.33], [1.12, 12.36, 31.33], [1.12, 10.73, 29.02], [3.41, 12.36, 29.03], [3.42, 10.86, 26.56], [1.11, 12.42, 26.98], [3.41, 13.99, 35.99], [1.11, 15.62, 35.74], [1.12, 13.99, 33.67], [3.41, 15.61, 33.65], [3.41, 13.99, 31.33], [1.12, 15.62, 31.33], [1.12, 14.0, 29.02], [3.42, 15.61, 29.03], [3.41, 14.07, 26.56], [1.12, 15.63, 26.96], [3.41, 17.25, 35.99], [1.11, 18.87, 35.74], [1.12, 17.25, 33.67], [3.41, 18.87, 33.65], [3.41, 17.24, 31.33], [1.12, 18.87, 31.33], [1.12, 17.23, 29.03], [3.42, 18.86, 29.05], [3.42, 17.21, 26.58], [1.12, 18.83, 26.99]], "relaxed_positions_A": [[1.08, 5.24, 7.21], [3.3, 1.01, 7.62], [1.07, 2.3, 8.14], [0.78, 3.98, 8.33], [3.58, 4.01, 8.67], [1.28, 4.43, 10.03], [3.06, 4.56, 10.3], [3.35, 0.57, 10.38], [1.0, 1.8, 11.1], [3.4, 3.5, 11.6], [1.17, 0.64, 13.47], [3.55, 4.67, 13.95], [1.2, 3.45, 14.6], [1.49, 1.75, 14.75], [3.27, 1.65, 15.07], [0.98, 1.2, 16.4], [3.78, 1.1, 16.71], [3.49, 5.1, 16.86], [1.26, 3.88, 17.52], [3.47, 2.21, 17.99], [1.02, 4.98, 19.84], [3.34, 0.91, 20.25], [1.12, 2.1, 20.68], [0.76, 3.74, 21.01], [3.59, 3.62, 21.38], [1.3, 4.25, 22.65], [3.08, 4.42, 22.9], [3.43, 0.51, 24.12], [1.08, 1.83, 24.0], [3.45, 3.54, 24.32], [1.08, 10.94, 7.21], [3.3, 6.71, 7.62], [1.07, 8.0, 8.14], [0.78, 9.69, 8.33], [3.58, 9.71, 8.67], [1.28, 10.13, 10.03], [3.06, 10.26, 10.3], [3.35, 6.27, 10.38], [1.0, 7.5, 11.1], [3.4, 9.2, 11.6], [1.17, 6.34, 13.47], [3.55, 10.37, 13.95], [1.2, 9.15, 14.6], [1.49, 7.45, 14.75], [3.27, 7.35, 15.07], [0.98, 6.9, 16.4], [3.78, 6.8, 16.71], [3.49, 10.8, 16.86], [1.26, 9.58, 17.52], [3.47, 7.91, 17.99], [1.11, 10.78, 20.04], [3.29, 6.6, 20.19], [1.06, 7.93, 20.79], [0.82, 9.56, 21.24], [3.67, 9.79, 21.71], [1.38, 9.85, 22.94], [3.11, 9.71, 23.42], [3.39, 6.09, 22.71], [1.02, 6.96, 23.73], [3.36, 8.3, 24.38], [1.08, 16.64, 7.21], [3.3, 12.41, 7.62], [1.07, 13.7, 8.14], [0.78, 15.39, 8.33], [3.58, 15.41, 8.67], [1.28, 15.83, 10.03], [3.06, 15.96, 10.3], [3.35, 11.97, 10.38], [1.0, 13.2, 11.1], [3.4, 14.9, 11.6], [1.17, 12.04, 13.47], [3.55, 16.07, 13.95], [1.2, 14.85, 14.6], [1.49, 13.15, 14.75], [3.27, 13.05, 15.07], [0.98, 12.6, 16.4], [3.78, 12.5, 16.71], [3.49, 16.5, 16.86], [1.26, 15.28, 17.52], [3.47, 13.61, 17.99], [1.14, 16.45, 20.01], [3.32, 12.42, 20.36], [1.06, 13.69, 21.09], [0.83, 15.39, 21.36], [3.69, 15.69, 21.78], [1.4, 15.87, 22.99], [3.11, 15.69, 23.52], [3.44, 11.16, 24.29], [1.09, 12.65, 23.91], [3.42, 14.12, 24.2], [1.08, 22.34, 7.21], [3.3, 18.11, 7.62], [1.07, 19.4, 8.14], [0.78, 21.09, 8.33], [3.58, 21.11, 8.67], [1.28, 21.53, 10.03], [3.06, 21.66, 10.3], [3.35, 17.67, 10.38], [1.0, 18.9, 11.1], [3.4, 20.6, 11.6], [1.17, 17.74, 13.47], [3.55, 21.77, 13.95], [1.2, 20.55, 14.6], [1.49, 18.85, 14.75], [3.27, 18.75, 15.07], [0.98, 18.3, 16.4], [3.78, 18.2, 16.71], [3.49, 22.2, 16.86], [1.26, 20.98, 17.52], [3.47, 19.31, 17.99], [1.16, 21.98, 19.94], [3.3, 18.13, 20.4], [1.06, 19.37, 21.28], [0.84, 21.1, 21.39], [3.7, 21.44, 21.78], [1.41, 21.78, 22.95], [3.12, 21.72, 23.49], [3.47, 17.21, 24.27], [1.11, 18.67, 24.01], [3.45, 20.25, 24.34], [3.42, 20.49, 35.89], [1.12, 22.11, 35.64], [1.12, 20.48, 33.57], [3.42, 22.11, 33.55], [3.42, 20.48, 31.23], [1.12, 22.11, 31.23], [1.13, 20.48, 28.94], [3.42, 22.11, 28.97], [3.43, 20.44, 26.51], [1.14, 22.05, 26.86], [3.42, 0.94, 35.89], [1.12, 2.57, 35.64], [1.12, 0.94, 33.57], [3.42, 2.57, 33.55], [3.42, 0.94, 31.23], [1.12, 2.57, 31.23], [1.12, 0.93, 28.94], [3.42, 2.57, 28.93], [3.41, 0.78, 26.57], [1.12, 2.51, 26.85], [3.42, 4.2, 35.89], [1.12, 5.83, 35.64], [1.12, 4.2, 33.57], [3.42, 5.83, 33.55], [3.42, 4.2, 31.23], [1.12, 5.83, 31.23], [1.12, 4.21, 28.88], [3.41, 5.83, 28.94], [3.42, 4.19, 26.39], [1.11, 5.85, 26.78], [3.42, 7.46, 35.89], [1.12, 9.08, 35.64], [1.12, 7.46, 33.57], [3.42, 9.08, 33.55], [3.42, 7.46, 31.23], [1.12, 9.08, 31.23], [1.12, 7.45, 28.91], [3.42, 9.09, 28.95], [3.39, 7.51, 26.55], [1.12, 9.17, 26.88], [3.42, 10.71, 35.89], [1.12, 12.34, 35.64], [1.12, 10.71, 33.57], [3.42, 12.34, 33.55], [3.42, 10.71, 31.23], [1.12, 12.34, 31.23], [1.13, 10.72, 28.94], [3.42, 12.35, 28.96], [3.44, 10.83, 26.47], [1.13, 12.38, 26.86], [3.42, 13.97, 35.89], [1.12, 15.6, 35.64], [1.12, 13.97, 33.57], [3.42, 15.6, 33.55], [3.42, 13.97, 31.23], [1.12, 15.6, 31.23], [1.12, 13.98, 28.94], [3.42, 15.6, 28.97], [3.42, 14.05, 26.5], [1.14, 15.61, 26.84], [3.42, 17.23, 35.89], [1.12, 18.86, 35.64], [1.12, 17.23, 33.57], [3.42, 18.85, 33.55], [3.42, 17.23, 31.23], [1.12, 18.86, 31.23], [1.13, 17.21, 28.95], [3.43, 18.85, 28.97], [3.43, 17.17, 26.52], [1.14, 18.83, 26.88]], "largest_force_eV_per_A": 0.042}, "notes_on_the_results": {"warnings": ["The Fermi level has reached r²SCAN's own conduction band, whose carriers hold it back, so the barriers are less sure. The edges are read just behind the relaxed atoms.", "The joined cell has rearranged, moving an atom of O in BaGeO₃ by 1.3 Å, and another search could end elsewhere."]}, "run_times": ["structure search with the learned potential PET-MAD and D3 (190 atoms): 329 s on 16 vCPUs (AMD EPYC).", "r²SCAN+rVV10 potentials and edges of a bulk crystal in our DFT code (20 atoms): 19 s on 16 vCPUs (AMD EPYC).", "HSE06 band edges of a bulk crystal in our DFT code (20 atoms): 12 s on 60 vCPUs (AMD EPYC).", "r²SCAN+rVV10 relaxation of a slab in our DFT code, 3 runs (70 to 190 atoms): 48 to 1,877 s each on 16 vCPUs (AMD EPYC, Intel Xeon).", "r²SCAN+rVV10 single point of a slab in our DFT code (190 atoms): 376 s on 60 vCPUs (Intel Xeon).", "r²SCAN+rVV10 single point of a slab in our DFT code, 2 runs (70 to 120 atoms): 66 to 301 s each on 16 vCPUs (Intel Xeon)."]}